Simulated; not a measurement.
{"subject": "Diffusion of Cu in place of Si, with one Si vacancy, along the (112)[1-10] symmetric tilt boundary of MoSi2 (C11b)", "series": ["Vacancies, alone or with a guest, diffusing along the (112)[1-10] symmetric tilt boundary of MoSi2 (C11b), in which the moving element changes", "Diffusion of Cu in place of Si, with one Si vacancy, along grain boundaries of MoSi2 (C11b), in which the boundary changes"], "method": "Plane-wave PAW r²SCAN, at a cutoff of 450 eV, with no spin–orbit coupling, zero-point energy, tunnelling or entropy. The periodic cell has 168 sites and one defect, 9.1 Å from its images. Its size is fixed, as are the atoms at its second boundary, 14.1 Å away. The perfect crystal's cell has 81 sites, and meshes that are about as dense. A learned potential proposed the defect's forms and the hops between them, some of several atoms at once, within about 4.5 Å of the boundary. An optimiser of ours then relaxed on r²SCAN's forces the forms that might be lowest, and the forms and saddles of the lowest routes, aiming at 0.03 eV/Å, on 5 k-points and with a Gaussian smearing of 0.25 eV. Those runs had no spin. It passed by those of the host's hops that the potential, corrected by the case's DFT results, put about 0.3 eV or more under their route's top. Hops in which atoms pass from site to site in a ring round the cell, or that take an antisite about half its width from the rest of the defect, were left out. Each relaxed hop was traced from end to end, in steps that move no atom by more than about 1 Å, so a short one may have no points but its ends and its top. No frequencies were calculated. Each energy is a single point on 24 k-points, with a search for lower electronic states, extrapolated from a smearing of 0.15 eV. There the program solves a few k-points and interpolates to the rest, and the search's trials take a coarser mesh. The other methods are such single points on r²SCAN's deciding structures, on 24 k-points, scaled to their own volume of MoSi2: PBEsol (360 eV, lengths × 0.9978) and RPBE (360 eV, lengths × 1.0101). Lengths, charges and moments are r²SCAN's. A route is a chain of hops that carries Cu on without end, at least partly along the named direction, and its migration barrier is its highest point over that defect's lowest form. A guest and its vacancy or extra atom travel together, within about half the cell's width, so routes on which they part are left out. Of the host's atoms only Si was sent from site to site, so forms and routes with antisites weren't sought, though any that turned up count. They could raise or lower the barrier. Each migration barrier counts from the lowest state in its own cell, so where the boundary binds the mover it can have a higher one than the crystal and still carry more.", "known_errors": "In random cases without a gap, a second search, twice as hard and on another potential, changed the easiest direction's value by 0.03 eV on average (2% of the mean value), and by over 0.1 eV in 4 of 32, and the other direction's by 0.02 eV on average (1% of the mean value), and by over 0.1 eV in 3 of 32. In tests, mostly of metals' grain boundaries, a new search in a cell of about twice the area changed the easiest direction's value by 0.15 eV on average (8% of the mean value), and by over 0.1 eV in 7 of 12, and the other direction's by 0.13 eV on average (6% of the mean value), and by over 0.1 eV in 3 of 11. One ordered boundary or interface at 0 K isn't a real one, which is more disordered and has many routes. In MoSi2 and WSi2 a defect's energy can converge slowly with the cell's size. So a weak binding's sign may differ at a lower coverage. For Si sites at this twin the two cells' errors mostly cancel, so the perfect crystal's usual cell is kept. ", "lab_check": "Too few measurements could be compared to pass or fail our migration barriers in conducting compounds. The mean error of r²SCAN was 1.56 eV for 3 loosely measured activation energies of guests in films of TiN (205% of their size, with all of ours too high). Such measurements disagree widely, and a film may have open gaps between its grains.", "clean_boundary": {"method": "r²SCAN", "crystal": "C11b", "disorientation_deg": 60.05, "energy_J_m2": 1.623, "excess_volume_A": 0.39, "work_of_separation_J_m2": 3.45, "roomiest_hole_radius_A": 2.3, "roomiest_hole_radius_in_the_bulk_A": 1.73, "repeat_in_coincidence_cells": 1, "found_by": "A search of 1,605 trials on interatomic potentials, ranked by the learned PET-MAD, varied the grains' slide, the boundary's number of atoms and its repeat, at the crystal's composition. r²SCAN relaxed the lowest candidates, and this is the lowest of those that ended soundly, or the simplest that ties with it."}, "in_the_perfect_crystal": [{"defect": "Cu in place of Si, with one Si vacancy", "searched": {"PET-MAD": {"starts": 42, "forms": 12, "paths": 11}, "r²SCAN": {"forms": 7, "paths": 2}}, "forms": [{"form": "A", "Cu": {"neighbours_A": {"Si": [2.45, 2.45, 2.53, 2.58, 3.15, 3.15, 3.18, 3.18], "Mo": [2.65, 2.68, 2.7, 2.7, 2.73]}, "next_atom_beyond_those_A": 4.11, "Voronoi_volume_A3": 14.7, "from_the_nearest_Si_site_A": 0.09, "Bader_charge_e": -0.15}, "emptiest_Si_site_before_it_was_emptied": {"neighbours_A": {"Si": [2.58, 2.63, 2.63, 2.63, 2.63, 3.2, 3.2, 3.2, 3.2], "Mo": [2.6, 2.6, 2.6, 2.6, 2.62]}, "next_atom_beyond_those_A": 4.11, "Voronoi_volume_A3": 13.4}, "nearest_atom_to_that_site_now_A": 2.48, "Cu_to_that_A": 2.56, "over_the_lowest_form_eV": {"r²SCAN": 0.0}}, {"form": "B", "Cu": {"neighbours_A": {"Si": [2.52, 2.52, 2.52, 2.52, 2.54, 3.17, 3.17, 3.18, 3.18], "Mo": [2.65, 2.69, 2.69, 2.69, 2.69]}, "next_atom_beyond_those_A": 4.07, "Voronoi_volume_A3": 13.2, "from_the_nearest_Si_site_A": 0.06, "Bader_charge_e": -0.18}, "emptiest_Si_site_before_it_was_emptied": {"neighbours_A": {"Si": [2.58, 2.63, 2.63, 2.63, 2.63, 3.2, 3.2, 3.2, 3.2], "Mo": [2.6, 2.6, 2.6, 2.6, 2.62]}, "next_atom_beyond_those_A": 4.11, "Voronoi_volume_A3": 13.4}, "nearest_atom_to_that_site_now_A": 2.48, "Cu_to_that_A": 6.36, "over_the_lowest_form_eV": {"r²SCAN": 0.13}}, {"form": "C", "Cu": {"neighbours_A": {"Si": [2.52, 2.52, 2.52, 2.52, 2.53, 3.16, 3.17, 3.17, 3.17], "Mo": [2.65, 2.69, 2.69, 2.69, 2.69]}, "next_atom_beyond_those_A": 4.07, "Voronoi_volume_A3": 13.1, "from_the_nearest_Si_site_A": 0.05, "Bader_charge_e": -0.18}, "emptiest_Si_site_before_it_was_emptied": {"neighbours_A": {"Si": [2.58, 2.63, 2.63, 2.63, 2.63, 3.2, 3.2, 3.2, 3.2], "Mo": [2.6, 2.6, 2.6, 2.6, 2.62]}, "next_atom_beyond_those_A": 4.11, "Voronoi_volume_A3": 13.4}, "nearest_atom_to_that_site_now_A": 2.46, "Cu_to_that_A": 6.1, "over_the_lowest_form_eV": {"r²SCAN": 0.16}}, {"form": "D", "Cu": {"neighbours_A": {"Si": [2.47, 2.48, 2.5, 2.56, 2.56], "Mo": [2.66, 2.66, 2.67, 2.73, 2.73]}, "next_atom_beyond_those_A": 3.17, "Voronoi_volume_A3": 13.3, "from_the_nearest_Si_site_A": 0.09, "Bader_charge_e": -0.21}, "emptiest_Si_site_before_it_was_emptied": {"neighbours_A": {"Si": [2.58, 2.63, 2.63, 2.63, 2.63, 3.2, 3.2, 3.2, 3.2], "Mo": [2.6, 2.6, 2.6, 2.6, 2.62]}, "next_atom_beyond_those_A": 4.11, "Voronoi_volume_A3": 13.4}, "nearest_atom_to_that_site_now_A": 2.47, "Cu_to_that_A": 3.12, "over_the_lowest_form_eV": {"r²SCAN": 0.32}}], "main_hops": [{"hop": 1, "between_forms": ["A", "A"], "atoms_that_move_A": [["Cu", 2.5]], "Cu_at_the_top": {"neighbours_A": {"Mo": [2.46, 2.46], "Si": [2.53, 2.53, 2.53, 2.53]}, "next_atom_beyond_those_A": 3.19, "Voronoi_volume_A3": 16.3, "Bader_charge_e": -0.02}, "top_over_its_two_ends_eV": {"r²SCAN": [0.34, 0.34]}, "top_over_the_lowest_form_eV": {"r²SCAN": 0.34}}, {"hop": 2, "between_forms": ["D", "A"], "atoms_that_move_A": [["Si", 2.52]], "Si_at_the_top": {"neighbours_A": {"Cu": [2.33], "Mo": [2.39, 2.4], "Si": [2.42]}, "next_atom_beyond_those_A": 2.8, "Voronoi_volume_A3": 16.4, "Bader_charge_e": 0.05}, "top_over_its_two_ends_eV": {"r²SCAN": [0.27, 0.59]}, "top_over_the_lowest_form_eV": {"r²SCAN": 0.59}}], "lowest_route_in_any_direction": {"hops_in_a_repeat": 10, "repeat_A": 4.53, "highest_hop": 2}}], "at_the_boundary": [{"defect": "Cu in place of Si, with one Si vacancy", "searched": {"PET-MAD": {"starts": 96, "forms": 102, "paths": 514}, "r²SCAN": {"forms": 25, "paths": 15, "further_tops_looked_at": 44}}, "forms": [{"form": "A", "Cu": {"height_A": 0.0, "neighbours_A": {"Si": [2.2, 2.32, 2.32], "Mo": [2.53, 2.53, 2.73]}, "next_atom_beyond_those_A": 2.93, "Voronoi_volume_A3": 13.9, "from_the_nearest_Si_site_A": 1.79, "Bader_charge_e": -0.43}, "emptiest_Si_site_before_it_was_emptied": {"height_A": 1.13, "neighbours_A": {"Si": [2.26, 2.43, 2.61, 2.61, 2.98, 2.98], "Mo": [2.44, 2.56, 2.73, 2.73]}, "next_atom_beyond_those_A": 3.59, "Voronoi_volume_A3": 13.9}, "nearest_atom_to_that_site_now_A": 1.75, "Cu_to_that_A": 5.3, "host_atoms_well_off_their_sites": 1, "over_the_lowest_form_eV": {"r²SCAN": 0.0}}, {"form": "B", "Cu": {"height_A": 0.02, "neighbours_A": {"Si": [2.23, 2.28, 2.29], "Mo": [2.53, 2.54]}, "next_atom_beyond_those_A": 2.82, "Voronoi_volume_A3": 14.1, "from_the_nearest_Si_site_A": 1.76, "Bader_charge_e": -0.45}, "emptiest_Si_site_before_it_was_emptied": {"height_A": 1.13, "neighbours_A": {"Si": [2.26, 2.43, 2.61, 2.61, 2.98, 2.98], "Mo": [2.44, 2.56, 2.73, 2.73]}, "next_atom_beyond_those_A": 3.59, "Voronoi_volume_A3": 13.9}, "nearest_atom_to_that_site_now_A": 1.75, "Cu_to_that_A": 3.52, "host_atoms_well_off_their_sites": 1, "over_the_lowest_form_eV": {"r²SCAN": 0.03}}, {"form": "C", "Cu": {"height_A": 1.16, "neighbours_A": {"Si": [2.15, 2.3, 2.53, 2.53, 2.88, 2.88], "Mo": [2.53, 2.59, 2.85, 2.85]}, "next_atom_beyond_those_A": 3.56, "Voronoi_volume_A3": 13.4, "from_the_nearest_Si_site_A": 0.04, "Bader_charge_e": -0.43}, "emptiest_Si_site_before_it_was_emptied": {"height_A": 1.13, "neighbours_A": {"Si": [2.26, 2.43, 2.61, 2.61, 2.98, 2.98], "Mo": [2.44, 2.56, 2.73, 2.73]}, "next_atom_beyond_those_A": 3.59, "Voronoi_volume_A3": 13.9}, "nearest_atom_to_that_site_now_A": 1.76, "Cu_to_that_A": 4.5, "over_the_lowest_form_eV": {"r²SCAN": 0.08}}, {"form": "D", "Cu": {"height_A": 1.16, "neighbours_A": {"Si": [2.16, 2.31, 2.53, 2.53, 2.87, 2.87], "Mo": [2.52, 2.6, 2.84, 2.84]}, "next_atom_beyond_those_A": 3.58, "Voronoi_volume_A3": 13.4, "from_the_nearest_Si_site_A": 0.03, "Bader_charge_e": -0.44}, "emptiest_Si_site_before_it_was_emptied": {"height_A": 1.13, "neighbours_A": {"Si": [2.26, 2.43, 2.61, 2.61, 2.98, 2.98], "Mo": [2.44, 2.56, 2.73, 2.73]}, "next_atom_beyond_those_A": 3.59, "Voronoi_volume_A3": 13.9}, "nearest_atom_to_that_site_now_A": 1.76, "Cu_to_that_A": 5.08, "over_the_lowest_form_eV": {"r²SCAN": 0.1}}, {"form": "E", "Cu": {"height_A": 1.45, "neighbours_A": {"Si": [2.32, 2.41, 2.5, 2.53, 2.89], "Mo": [2.65, 2.7, 2.71, 2.77, 2.78]}, "next_atom_beyond_those_A": 3.13, "Voronoi_volume_A3": 13.7, "from_the_nearest_Si_site_A": 0.16, "Bader_charge_e": -0.23}, "emptiest_Si_site_before_it_was_emptied": {"height_A": 1.13, "neighbours_A": {"Si": [2.26, 2.43, 2.61, 2.61, 2.98, 2.98], "Mo": [2.44, 2.56, 2.73, 2.73]}, "next_atom_beyond_those_A": 3.59, "Voronoi_volume_A3": 13.9}, "nearest_atom_to_that_site_now_A": 1.74, "Cu_to_that_A": 4.09, "host_atoms_well_off_their_sites": 2, "over_the_lowest_form_eV": {"r²SCAN": 0.33}}, {"form": "F", "Cu": {"height_A": 1.17, "neighbours_A": {"Si": [2.17, 2.31, 2.54, 2.54, 2.88, 2.88], "Mo": [2.56, 2.57, 2.76, 2.76]}, "next_atom_beyond_those_A": 3.55, "Voronoi_volume_A3": 13.4, "from_the_nearest_Si_site_A": 0.05, "Bader_charge_e": -0.4}, "emptiest_Si_site_before_it_was_emptied": {"height_A": 1.13, "neighbours_A": {"Si": [2.26, 2.43, 2.61, 2.61, 2.98, 2.98], "Mo": [2.44, 2.56, 2.73, 2.73]}, "next_atom_beyond_those_A": 3.59, "Voronoi_volume_A3": 13.9}, "nearest_atom_to_that_site_now_A": 1.79, "Cu_to_that_A": 5.08, "over_the_lowest_form_eV": {"r²SCAN": 0.4}}, {"form": "G", "Cu": {"height_A": 0.0, "neighbours_A": {"Mo": [2.64, 2.64, 3.08, 3.08, 3.18, 3.18], "Si": [2.84, 2.84, 2.84, 2.84]}, "next_atom_beyond_those_A": 3.37, "Voronoi_volume_A3": 18.8, "from_the_nearest_Si_site_A": 1.13, "Bader_charge_e": -0.1}, "emptiest_Si_site_before_it_was_emptied": {"height_A": 1.13, "neighbours_A": {"Si": [2.26, 2.43, 2.61, 2.61, 2.98, 2.98], "Mo": [2.44, 2.56, 2.73, 2.73]}, "next_atom_beyond_those_A": 3.59, "Voronoi_volume_A3": 13.9}, "nearest_atom_to_that_site_now_A": 1.13, "Cu_to_that_A": 1.13, "over_the_lowest_form_eV": {"r²SCAN": 0.5}}, {"form": "H", "Cu": {"height_A": 1.18, "neighbours_A": {"Si": [2.17, 2.32, 2.53, 2.54], "Mo": [2.52, 2.58]}, "next_atom_beyond_those_A": 2.83, "Voronoi_volume_A3": 13.6, "from_the_nearest_Si_site_A": 0.05, "Bader_charge_e": -0.41}, "emptiest_Si_site_before_it_was_emptied": {"height_A": 3.56, "neighbours_A": {"Si": [2.43, 2.55, 2.56, 2.65, 2.65], "Mo": [2.53, 2.59, 2.59, 2.63, 2.64]}, "next_atom_beyond_those_A": 3.13, "Voronoi_volume_A3": 13.0}, "nearest_atom_to_that_site_now_A": 2.05, "Cu_to_that_A": 5.11, "over_the_lowest_form_eV": {"r²SCAN": 1.02}}, {"form": "I", "Cu": {"height_A": 1.33, "neighbours_A": {"Si": [2.26, 2.28, 2.29], "Mo": [2.48, 2.61, 2.67]}, "next_atom_beyond_those_A": 2.88, "Voronoi_volume_A3": 14.7, "from_the_nearest_Si_site_A": 0.46, "Bader_charge_e": -0.46}, "emptiest_Si_site_before_it_was_emptied": {"height_A": 2.75, "neighbours_A": {"Si": [2.59, 2.65, 2.65, 2.67, 2.73, 2.98, 2.98, 3.23, 3.23], "Mo": [2.59, 2.59, 2.63, 2.63, 2.75]}, "next_atom_beyond_those_A": 4.11, "Voronoi_volume_A3": 13.7}, "nearest_atom_to_that_site_now_A": 2.48, "Cu_to_that_A": 2.55, "over_the_lowest_form_eV": {"r²SCAN": 1.04}}, {"form": "J", "Cu": {"height_A": 1.1, "neighbours_A": {"Si": [2.17, 2.37, 2.45, 2.57], "Mo": [2.59, 2.6, 2.75]}, "next_atom_beyond_those_A": 2.87, "Voronoi_volume_A3": 13.9, "from_the_nearest_Si_site_A": 0.13, "Bader_charge_e": -0.39}, "emptiest_Si_site_before_it_was_emptied": {"height_A": 1.34, "neighbours_A": {"Si": [2.59, 2.61, 2.61, 2.69, 2.73], "Mo": [2.59, 2.64, 2.64, 2.66, 2.75]}, "next_atom_beyond_those_A": 3.39, "Voronoi_volume_A3": 14.5}, "nearest_atom_to_that_site_now_A": 2.43, "Cu_to_that_A": 3.48, "over_the_lowest_form_eV": {"r²SCAN": 1.24}}], "main_hops": [{"hop": 1, "between_forms": ["G", "J"], "atoms_that_move_A": [["Si", 2.59], ["Cu", 1.11]], "Cu_at_the_top": {"height_A": 0.96, "neighbours_A": {"Si": [2.22, 2.46, 2.5, 2.56, 2.99, 3.04], "Mo": [2.61, 2.67, 2.77, 2.84]}, "next_atom_beyond_those_A": 3.39, "Voronoi_volume_A3": 14.6, "Bader_charge_e": -0.3}, "top_over_its_two_ends_eV": {"r²SCAN": [0.91, 0.17]}, "top_over_the_lowest_form_eV": {"r²SCAN": 1.41}}, {"hop": 2, "between_forms": ["J", "F"], "atoms_that_move_A": [["Si", 2.59]], "Si_at_the_top": {"height_A": 1.3, "neighbours_A": {"Si": [2.35, 2.38, 2.52], "Mo": [2.43, 2.47, 2.62]}, "next_atom_beyond_those_A": 3.04, "Voronoi_volume_A3": 16.4, "Bader_charge_e": -0.19}, "top_over_its_two_ends_eV": {"r²SCAN": [0.21, 1.06]}, "top_over_the_lowest_form_eV": {"r²SCAN": 1.45}}, {"hop": 3, "between_forms": ["E", "C"], "atoms_that_move_A": [["Cu", 2.63], ["Si", 2.13], ["Si", 1.34]], "Cu_at_the_top": {"height_A": 1.39, "neighbours_A": {"Si": [2.15, 2.22, 2.32, 2.4], "Mo": [2.46, 2.62, 2.69]}, "next_atom_beyond_those_A": 3.06, "Voronoi_volume_A3": 13.3, "Bader_charge_e": -0.56}, "top_over_its_two_ends_eV": {"r²SCAN": [1.37, 1.61]}, "top_over_the_lowest_form_eV": {"r²SCAN": 1.69}}, {"hop": 4, "between_forms": ["one that isn't listed", "one that isn't listed"], "atoms_that_move_A": [["Si", 2.56]], "Si_at_the_top": {"height_A": 3.49, "neighbours_A": {"Mo": [2.36, 2.38], "Si": [2.38, 2.45, 2.48]}, "next_atom_beyond_those_A": 2.81, "Voronoi_volume_A3": 15.9, "Bader_charge_e": 0.07}, "top_over_the_lowest_form_eV": {"r²SCAN": 1.89}}, {"hop": 5, "between_forms": ["H", "I"], "atoms_that_move_A": [["Si", 2.62]], "Si_at_the_top": {"height_A": 3.46, "neighbours_A": {"Si": [2.37, 2.37, 2.54], "Mo": [2.39, 2.39]}, "next_atom_beyond_those_A": 2.92, "Voronoi_volume_A3": 16.2, "Bader_charge_e": 0.0}, "top_over_its_two_ends_eV": {"r²SCAN": [0.93, 0.91]}, "top_over_the_lowest_form_eV": {"r²SCAN": 1.95}}], "lowest_route_along_[1-10]": {"hops_in_a_repeat": 8, "repeat_A": {"[1-10]": 4.53, "[11-1]": 0.0}, "highest_hop": 2, "migration_barrier_eV": {"r²SCAN": 1.45, "PBEsol": 1.62, "RPBE": 1.4}}, "lowest_route_along_[11-1]": {"hops_in_a_repeat": 12, "repeat_A": {"[1-10]": 0.0, "[11-1]": 4.52}, "highest_hop": 5, "migration_barrier_eV": {"r²SCAN": 1.95, "PBEsol": 2.18, "RPBE": 1.89}}}], "result": {"along [1-10]": {"migration_barrier_eV": {"r²SCAN": 1.45, "PBEsol": 1.62, "RPBE": 1.4}}, "along [11-1]": {"migration_barrier_eV": {"r²SCAN": 1.95, "PBEsol": 2.18, "RPBE": 1.89}}, "segregation_energy_eV_negative_if_bound": {"r²SCAN": -2.05, "PBEsol": -2.21, "RPBE": -1.89}, "easiest_top_over_the_lowest_state_in_the_perfect_crystal_eV": {"r²SCAN": -0.6, "PBEsol": -0.59, "RPBE": -0.48}, "with_the_segregation_energy_counted": {"about": "That difference plus the segregation energy is the change in the activation energy of the flux that this defect carries, while it's dilute and in equilibrium with the perfect crystal. A strongly bound one soon fills its sites, and then gains less. Another defect may carry more."}, "log10_rates": {"about": "The common logarithm of (kT/h) exp(−E/kT), per second, with that migration barrier as E. The prefactor is assumed, and entropies and correlation are left out, so it may be off by a few powers of ten. It's for a defect that is already there.", "at_100_C": {"easiest direction": {"r²SCAN": -6.7, "PBEsol": -9.0, "RPBE": -6.0, "spread": 3.0}}, "at_400_C": {"easiest direction": {"r²SCAN": 2.3, "PBEsol": 1.0, "RPBE": 2.7, "spread": 1.7}}}}, "structures": {"of": "Cu in place of Si, with one Si vacancy, at the boundary, relaxed in r²SCAN", "cell_A": [[9.056, 0.0, 0.0], [4.528, 9.0347, 0.0], [0.0, 0.0, 28.2001]], "boundary_at_z_A": 14.1, "symbols": "Mo Mo Mo Mo Si Si Si Si Si Si Si Si Si Si Si Si Si Si Si Si Mo Mo Mo Mo Mo Mo Mo Mo Mo Mo Mo Mo Mo Mo Mo Mo Mo Mo Mo Mo Mo Mo Mo Mo Mo Mo Mo Mo Mo Mo Mo Mo Mo Mo Mo Mo Mo Mo Mo Mo Mo Mo Mo Mo Mo Mo Mo Mo Mo Mo Mo Mo Si Si Si Si Si Si Si Si Si Si Si Si Si Si Si Si Si Si Si Si Si Si Si Si Si Si Si Si Si Si Si Si Si Si Si Si Si Si Si Si Si Si Si Si Si Si Si Si Si Si Si Si Si Si Si Si Si Si Si Si Si Si Si Si Si Si Si Si Si Si Si Si Si Si Si Si Si Si Si Si Si Si Si Si Si Si Si Si Si Si Si Si Si Si Cu", "lowest_form_A": [[1.13, 0.52, 0.0], [5.66, 0.52, 0.0], [5.66, 5.03, 0.0], [10.19, 5.03, 0.0], [3.4, 4.01, 1.13], [1.13, 2.73, 1.34], [1.13, 2.73, 26.86], [3.4, 4.01, 27.07], [7.92, 4.01, 1.13], [5.66, 2.73, 1.34], [5.66, 2.73, 26.86], [7.92, 4.01, 27.07], [7.92, 8.53, 1.13], [5.66, 7.25, 1.34], [5.66, 7.25, 26.86], [7.92, 8.53, 27.07], [12.45, 8.53, 1.13], [10.19, 7.25, 1.34], [10.19, 7.25, 26.86], [12.45, 8.53, 27.07], [3.4, 1.69, 2.21], [1.13, 2.82, 4.11], [3.4, 3.94, 6.11], [1.13, 0.55, 8.06], [3.4, 1.68, 10.03], [1.13, 2.86, 11.85], [3.29, 3.96, 14.08], [1.12, 2.86, 16.35], [3.38, 1.68, 18.17], [1.13, 0.56, 20.14], [3.4, 3.95, 22.09], [1.13, 2.82, 24.09], [3.4, 1.69, 25.99], [7.92, 1.69, 2.21], [5.66, 2.82, 4.11], [7.92, 3.94, 6.11], [5.66, 0.55, 8.04], [7.92, 1.67, 10.03], [5.67, 2.8, 11.96], [8.07, 3.92, 14.08], [5.67, 2.77, 16.29], [7.93, 1.68, 18.17], [5.66, 0.56, 20.16], [7.92, 3.95, 22.09], [5.66, 2.82, 24.09], [7.92, 1.69, 25.99], [7.92, 6.21, 2.21], [5.66, 7.33, 4.11], [7.92, 8.46, 6.11], [5.66, 5.07, 8.06], [7.92, 6.2, 10.03], [5.66, 7.27, 12.0], [8.01, 8.41, 14.1], [5.65, 7.32, 16.2], [7.92, 6.21, 18.17], [5.66, 5.08, 20.14], [7.92, 8.47, 22.09], [5.66, 7.34, 24.09], [7.92, 6.21, 25.99], [12.45, 6.21, 2.21], [10.19, 7.34, 4.1], [12.45, 8.46, 6.11], [10.19, 5.07, 8.02], [12.46, 6.2, 10.03], [10.18, 7.3, 11.9], [12.27, 8.37, 14.1], [10.18, 7.31, 16.3], [12.45, 6.21, 18.17], [10.19, 5.08, 20.18], [12.45, 8.47, 22.09], [10.19, 7.34, 24.1], [12.45, 6.21, 25.99], [1.13, 0.56, 2.77], [3.4, 3.95, 3.57], [3.4, 1.7, 4.76], [1.13, 0.55, 5.45], [1.13, 2.82, 6.73], [3.4, 1.67, 7.43], [3.4, 3.96, 8.73], [1.13, 2.78, 9.36], [1.13, 0.54, 10.74], [3.41, 3.95, 11.39], [3.42, 1.71, 12.66], [1.05, -0.32, 14.08], [3.43, 1.74, 15.54], [1.12, 0.53, 17.46], [1.13, 2.79, 18.84], [3.4, 3.96, 19.46], [3.39, 1.68, 20.78], [1.13, 2.83, 21.47], [1.13, 0.55, 22.75], [3.4, 1.7, 23.44], [3.4, 3.96, 24.63], [1.13, 0.56, 25.43], [5.66, 0.56, 2.76], [7.92, 3.95, 3.57], [7.92, 1.7, 4.77], [5.66, 0.55, 5.44], [5.66, 2.83, 6.74], [7.92, 1.68, 7.43], [7.92, 3.96, 8.74], [5.66, 2.82, 9.42], [5.67, 0.54, 10.58], [7.92, 3.93, 11.4], [8.04, 1.68, 12.79], [5.66, 0.46, 12.97], [5.65, 0.48, 15.23], [8.0, 1.71, 15.43], [7.89, 3.96, 16.76], [5.66, 0.57, 17.62], [5.66, 2.83, 18.79], [7.91, 3.97, 19.45], [7.92, 1.68, 20.77], [5.66, 2.83, 21.46], [5.66, 0.56, 22.76], [7.92, 1.7, 23.43], [7.92, 3.96, 24.63], [5.66, 0.56, 25.44], [5.66, 5.08, 2.77], [7.92, 8.47, 3.57], [7.92, 6.21, 4.76], [5.66, 5.07, 5.46], [5.66, 7.34, 6.75], [7.92, 6.2, 7.43], [7.91, 8.47, 8.74], [5.66, 7.32, 9.43], [5.67, 5.08, 10.76], [7.9, 8.44, 11.42], [7.9, 6.21, 12.79], [5.68, 4.89, 13.48], [5.66, 5.1, 17.43], [7.96, 6.22, 15.44], [7.9, 8.46, 16.78], [3.44, 3.97, 16.77], [5.66, 7.32, 18.77], [7.91, 8.48, 19.45], [7.92, 6.2, 20.77], [5.66, 7.35, 21.45], [5.66, 5.07, 22.75], [7.92, 6.22, 23.44], [7.92, 8.47, 24.63], [5.66, 5.08, 25.43], [10.19, 5.07, 2.76], [12.45, 8.47, 3.57], [12.45, 6.21, 4.76], [10.19, 5.06, 5.43], [10.19, 7.34, 6.73], [12.46, 6.2, 7.43], [12.46, 8.47, 8.74], [10.19, 7.32, 9.38], [10.19, 5.05, 10.56], [12.46, 8.44, 11.43], [12.46, 6.2, 12.78], [10.19, 5.0, 12.96], [10.18, 5.0, 15.24], [12.4, 6.21, 15.44], [12.46, 8.46, 16.78], [10.18, 5.05, 17.64], [10.18, 7.33, 18.82], [12.46, 8.48, 19.45], [12.45, 6.2, 20.77], [10.19, 7.35, 21.47], [10.19, 5.07, 22.77], [12.45, 6.22, 23.44], [12.45, 8.47, 24.63], [10.19, 5.08, 25.44], [1.6, 1.81, 14.1]], "top_of_the_easiest_route_A": [[1.13, 0.52, 0.0], [5.66, 0.52, 0.0], [5.66, 5.03, 0.0], [10.19, 5.03, 0.0], [3.4, 4.01, 1.13], [1.13, 2.73, 1.34], [1.13, 2.73, 26.86], [3.4, 4.01, 27.07], [7.92, 4.01, 1.13], [5.66, 2.73, 1.34], [5.66, 2.73, 26.86], [7.92, 4.01, 27.07], [7.92, 8.53, 1.13], [5.66, 7.25, 1.34], [5.66, 7.25, 26.86], [7.92, 8.53, 27.07], [12.45, 8.53, 1.13], [10.19, 7.25, 1.34], [10.19, 7.25, 26.86], [12.45, 8.53, 27.07], [3.4, 1.69, 2.2], [1.13, 2.82, 4.09], [3.4, 3.95, 6.09], [1.13, 0.56, 8.02], [3.41, 1.69, 10.0], [1.13, 2.88, 11.85], [3.41, 3.98, 14.03], [1.04, 2.79, 16.3], [3.4, 1.67, 18.25], [1.13, 0.55, 20.18], [3.4, 3.95, 22.11], [1.13, 2.82, 24.11], [3.4, 1.69, 26.0], [7.92, 1.69, 2.2], [5.66, 2.82, 4.09], [7.92, 3.95, 6.09], [5.66, 0.56, 8.02], [7.91, 1.68, 10.0], [5.67, 2.78, 11.91], [7.93, 3.96, 14.11], [5.72, 2.83, 16.33], [7.93, 1.66, 18.22], [5.66, 0.55, 20.19], [7.92, 3.94, 22.11], [5.66, 2.82, 24.11], [7.92, 1.69, 26.0], [7.92, 6.21, 2.2], [5.66, 7.34, 4.09], [7.92, 8.47, 6.09], [5.66, 5.07, 8.01], [7.92, 6.2, 9.99], [5.65, 7.25, 11.86], [7.92, 8.44, 14.09], [5.65, 7.29, 16.29], [7.92, 6.2, 18.2], [5.66, 5.07, 20.19], [7.92, 8.46, 22.11], [5.66, 7.33, 24.11], [7.92, 6.21, 26.0], [12.45, 6.21, 2.2], [10.19, 7.34, 4.09], [12.45, 8.47, 6.09], [10.19, 5.08, 8.0], [12.45, 6.2, 9.99], [10.19, 7.32, 11.92], [12.44, 8.46, 14.1], [10.19, 7.32, 16.29], [12.45, 6.18, 18.18], [10.19, 5.07, 20.19], [12.45, 8.46, 22.11], [10.19, 7.33, 24.11], [12.45, 6.21, 26.0], [1.13, 0.56, 2.75], [3.4, 3.96, 3.56], [3.4, 1.7, 4.75], [1.13, 0.55, 5.43], [1.13, 2.83, 6.71], [3.4, 1.68, 7.4], [3.4, 3.96, 8.7], [1.13, 2.81, 9.35], [1.12, 0.56, 10.63], [3.41, 3.94, 11.35], [3.38, 1.71, 12.66], [1.09, 0.44, 15.15], [3.38, 3.84, 16.76], [1.16, 0.56, 17.58], [1.14, 2.8, 18.83], [3.4, 3.95, 19.48], [3.4, 1.68, 20.78], [1.13, 2.82, 21.48], [1.13, 0.55, 22.78], [3.4, 1.69, 23.45], [3.4, 3.95, 24.64], [1.13, 0.56, 25.45], [5.66, 0.56, 2.75], [7.92, 3.96, 3.56], [7.92, 1.7, 4.75], [5.66, 0.55, 5.43], [5.66, 2.82, 6.72], [7.92, 1.68, 7.41], [7.92, 3.96, 8.7], [5.66, 2.8, 9.37], [5.66, 0.54, 10.63], [7.92, 3.94, 11.38], [8.01, 1.72, 12.78], [5.73, 0.43, 13.14], [5.02, 0.66, 15.4], [7.87, 1.71, 15.42], [7.94, 3.94, 16.84], [5.71, 0.54, 17.64], [5.66, 2.8, 18.85], [7.92, 3.95, 19.5], [7.93, 1.67, 20.8], [5.66, 2.82, 21.49], [5.66, 0.55, 22.78], [7.92, 1.69, 23.45], [7.92, 3.95, 24.64], [5.66, 0.56, 25.45], [5.66, 5.08, 2.75], [7.92, 8.47, 3.56], [7.92, 6.22, 4.75], [5.66, 5.07, 5.42], [5.66, 7.34, 6.72], [7.92, 6.2, 7.4], [7.92, 8.47, 8.72], [5.66, 7.33, 9.36], [5.66, 5.07, 10.56], [7.89, 8.47, 11.42], [7.91, 6.28, 12.78], [5.66, 4.97, 12.96], [5.64, 4.97, 15.23], [7.92, 6.27, 15.43], [7.88, 8.46, 16.83], [5.65, 5.06, 17.64], [5.65, 7.32, 18.82], [7.92, 8.46, 19.5], [7.92, 6.19, 20.8], [5.66, 7.34, 21.48], [5.66, 5.06, 22.78], [7.92, 6.21, 23.45], [7.92, 8.47, 24.64], [5.66, 5.07, 25.45], [10.19, 5.08, 2.75], [12.45, 8.47, 3.56], [12.45, 6.22, 4.75], [10.19, 5.07, 5.42], [10.19, 7.35, 6.72], [12.45, 6.2, 7.4], [12.45, 8.48, 8.73], [10.19, 7.33, 9.38], [10.18, 5.07, 10.55], [12.49, 8.47, 11.43], [12.47, 6.26, 12.78], [10.2, 5.01, 12.97], [10.21, 4.96, 15.23], [12.43, 6.26, 15.42], [12.43, 8.47, 16.77], [10.18, 5.06, 17.63], [10.19, 7.32, 18.82], [12.46, 8.46, 19.48], [12.45, 6.19, 20.79], [10.19, 7.34, 21.48], [10.19, 5.06, 22.78], [12.45, 6.21, 23.45], [12.45, 8.47, 24.64], [10.19, 5.07, 25.45], [1.18, 0.56, 12.99]]}, "run_times": ["search for forms and paths on the learned potential PET-MAD (167 atoms): 4,570 s on 16 vCPUs (AMD EPYC).", "r²SCAN relaxations of forms, paths and saddles in the DFT code, 18 runs (167 atoms): 11 to 263 s each on one H100.", "force constants on the learned potential PET-MAD, from which DFT's optimiser starts, 12 runs (167 atoms): 41 to 218 s each on 8 vCPUs (AMD EPYC, Intel Xeon).", "search for forms and paths on the learned potential PET-MAD, 16 runs (80 to 167 atoms): 2 to 1,669 s each on 8 vCPUs (AMD EPYC, Intel Xeon).", "r²SCAN single point, with a search for lower electronic states, in the DFT code, 15 runs (167 atoms): 43 to 71 s each on one H100.", "PBEsol stresses of the perfect crystal, for its lattice, in the DFT code (3 atoms): 20 s on 16 vCPUs (AMD EPYC).", "PBEsol single point, with a search for lower electronic states, in the DFT code, 7 runs (167 to 168 atoms): 21 to 25 s each on one H100.", "RPBE stresses of the perfect crystal, for its lattice, in the DFT code (3 atoms): 19 s on 16 vCPUs (AMD EPYC).", "RPBE single point, with a search for lower electronic states, in the DFT code, 7 runs (167 to 168 atoms): 23 to 41 s each on one H100.", "r²SCAN single point, with a search for lower electronic states, in the DFT code (168 atoms): 41 s on one H200.", "r²SCAN relaxations of forms, paths and saddles in the DFT code, 7 runs (80 atoms): 67 to 539 s each on 8 vCPUs (AMD EPYC 9755).", "r²SCAN single point, with a search for lower electronic states, in the DFT code, 7 runs (80 to 81 atoms): 231 to 558 s each on 8 vCPUs (AMD EPYC, AMD EPYC 9755).", "PBEsol single point, with a search for lower electronic states, in the DFT code, 3 runs (80 to 81 atoms): 138 to 176 s each on 8 vCPUs (AMD EPYC, AMD EPYC 9755).", "RPBE single point, with a search for lower electronic states, in the DFT code, 3 runs (80 to 81 atoms): 97 to 242 s each on 8 vCPUs (AMD EPYC, Intel Xeon)."]}